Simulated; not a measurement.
{"title": "Cd dissolved in TaB₂", "series": ["Cd in conducting borides, oxides and phosphides, between the sites", "Cd in conducting borides, oxides and phosphides, on a metal's site", "Cd in conducting borides, oxides and phosphides, on a non-metal's site", "Guests in TaB₂, between the sites", "Guests in TaB₂, on the B site", "Guests in TaB₂, on the Ta site"], "method": "Plane-wave PAW DFT in our DFT code, in a neutral periodic cell of the ideal crystal, of fixed size, at 0 K, with no zero-point energy or spin–orbit coupling. The learned potential PET-OMat-S 1.0 proposed starting structures, and gives none of the values. r²SCAN relaxed them with quicker settings: a 2×2×2 k-mesh, a smearing of 0.2 eV, coarser grids, larger cores for a host's late metals, and plane waves that fade out around 390 eV. r²SCAN's energies are single points at those structures, on a 6×6×5 mesh (interpolated from a coarser one) with that cutoff at 390 eV and a search for lower electronic and magnetic states, and are extrapolated from a smearing of 0.1 eV to none. PBEsol, RPBE and optB86b-vdW gave single points on the coarse mesh, with spin only where r²SCAN has moments and with those structures stretched to each one's own lattice, and take r²SCAN's correction for the mesh. Tantalum has 13 valence electrons.", "definitions": "A solution energy is that of putting one guest atom in the crystal, and is positive where that costs energy. The guest comes from hexagonal close-packed Cd. A removed host atom joins its own pure element (body-centred cubic Ta; α-rhombohedral B), so energies for different sites aren't for one equilibrium. A relaxation volume is by how much the defect would swell the crystal at a fixed shape (which the bulk modulus also assumes), from the cell's pressure. The strain energy is roughly what that swelling would take off the solution energy, and hasn't been taken off.", "known_errors": "These solution energies haven't been checked against measurements. In tests, a final mesh 1.6 times as dense moved 9 solution energies by 0.03 eV on average (0.9% of their size, and 0.06 eV at most). Cells of twice the size moved 15 solution energies by 0.05 eV on average (1.4% of their size, and 0.19 eV at most). VASP in our DFT code's place moved 9 solution energies by 0.01 eV on average (0.3% of their size, and 0.03 eV at most).", "host": {"name": "TaB₂", "structure": "AlB₂ type", "space_group": "P6/mmm (191)", "r²SCAN lattice constants, Å": [3.09, 3.09, 3.304], "r²SCAN bulk modulus, GPa": 315, "supercell": "192 sites, at least 12.36 Å from their images", "formation energy, eV per atom": {"r²SCAN": -0.68, "PBEsol": -0.71, "RPBE": -0.63, "optB86b-vdW": -0.66}, "r²SCAN mean Bader charges, e": {"Ta": 1.53, "B": -0.76}}, "sites": {"on the Ta site": {"solution energy, eV": {"against pure Ta": {"r²SCAN": 4.5, "PBEsol": 4.6, "RPBE": 4.43, "optB86b-vdW": 4.4}}, "agreement": "r²SCAN, PBEsol, RPBE and optB86b-vdW put it from 4.40 to 4.60 eV, a spread of 4% of r²SCAN's value.", "in r²SCAN": {"guest's nearest atoms' distances, Å": {"B": [2.47, 2.47, 2.47, 2.47, 2.47, 2.47, 2.47, 2.47, 2.48, 2.48, 2.48, 2.48], "Ta": [3.09, 3.09, 3.1, 3.1, 3.1, 3.1]}, "guest's Bader charge, e": 0.9, "guest's Bader volume, Å³": 11.4, "guest's moment, μB": 0.0, "relaxation volume, Å³": 4.5, "those distances in the perfect crystal, Å": {"B": [2.43, 2.43, 2.43, 2.43, 2.43, 2.43, 2.43, 2.43, 2.43, 2.43, 2.43, 2.43], "Ta": [3.09, 3.09, 3.09, 3.09, 3.09, 3.09]}, "guest's distance from the site, Å": 0.0, "largest move of a host atom, Å": 0.07, "strain energy of the fixed cell, eV": 0.01, "atoms around the guest (x y z from it, Å)": "B 0.00 -1.80 1.70; B 0.00 -1.80 -1.70; B 0.00 1.80 1.70; B 0.00 1.80 -1.70; B -1.56 -0.90 1.70; B -1.55 0.90 -1.70; B -1.56 0.90 1.70; B -1.55 -0.90 -1.70; B 1.56 0.90 1.70; B 1.56 -0.90 1.70; B 1.56 -0.90 -1.70; B 1.56 0.90 -1.70; Ta -3.09 0.00 0.00; Ta 3.09 0.00 0.00; Ta -1.55 -2.68 0.00; Ta -1.55 2.68 0.00; Ta 1.55 -2.68 0.00; Ta 1.55 2.68 0.00; Ta 0.00 0.00 3.37; Ta 0.00 0.00 -3.37"}}, "on the B site": {"solution energy, eV": {"against pure B": {"r²SCAN": 6.79, "PBEsol": 6.68, "RPBE": 6.75, "optB86b-vdW": 6.61}}, "agreement": "r²SCAN, PBEsol, RPBE and optB86b-vdW put it from 6.61 to 6.79 eV, a spread of 3% of r²SCAN's value.", "in r²SCAN": {"guest's nearest atoms' distances, Å": {"B": [2.06, 2.06, 2.06], "Ta": [2.63, 2.63, 2.63, 2.63, 2.63, 2.63]}, "guest's Bader charge, e": -0.65, "guest's Bader volume, Å³": 14.3, "guest's moment, μB": 0.0, "relaxation volume, Å³": 17.9, "those distances in the perfect crystal, Å": {"B": [1.78, 1.78, 1.78]}, "guest's distance from the site, Å": 0.0, "largest move of a host atom, Å": 0.28, "strain energy of the fixed cell, eV": 0.18, "atoms around the guest (x y z from it, Å)": "B 1.79 1.02 0.00; B -1.79 1.02 0.00; B 0.00 -2.06 0.00; Ta -1.66 -0.97 -1.80; Ta 1.66 -0.97 -1.80; Ta -1.66 -0.97 1.80; Ta 1.66 -0.97 1.80; Ta 0.00 1.92 1.80; Ta 0.00 1.92 -1.80; B 1.57 2.71 0.00; B -1.57 2.71 0.00; B 1.56 -2.71 0.00; B -1.56 -2.71 0.00; B 3.13 0.00 0.00; B -3.13 0.00 0.00; B 0.00 -0.01 -3.29; B 0.00 -0.01 3.29"}}, "added, as an interstitial": {"solution energy, eV": {"r²SCAN": 11.42, "PBEsol": 11.37, "RPBE": 11.09, "optB86b-vdW": 11.07}, "agreement": "r²SCAN, PBEsol, RPBE and optB86b-vdW put it from 11.07 to 11.42 eV, a spread of 3% of r²SCAN's value.", "in r²SCAN": {"form": "The guest is on a site of B, 0.01 Å from its centre. Empty or shared site: B (1.8 Å from the guest). An atom of B (2.1 Å from the guest) lies off the sites, 1.57 Å from an atom of B. An atom of B (2.1 Å from the guest) lies off the sites, 1.57 Å from an atom of B.", "guest's nearest atoms' distances, Å": {"B": [2.06, 2.07, 2.13, 2.13], "Ta": [2.62, 2.62]}, "guest's moment, μB": 0.0, "relaxation volume, Å³": 28.8, "atoms around the guest (x y z from it, Å)": "B 1.78 1.03 0.00; B -0.01 -2.07 0.00; B -1.72 0.98 -0.78; B -1.72 0.98 0.78; Ta 1.65 -0.96 1.80; Ta 1.65 -0.96 -1.80; Ta 0.01 1.90 -1.91; Ta 0.01 1.90 1.91; Ta -1.64 -0.97 -1.90; Ta -1.64 -0.97 1.90; B -1.59 2.55 0.00; B -3.02 0.10 0.00; B 1.54 2.70 0.00; B -1.57 -2.69 0.00; B 3.12 0.01 0.00; B 1.55 -2.71 0.00; B 0.00 0.00 3.34; B 0.00 0.00 -3.34", "strain energy of the fixed cell, eV": 0.47}}}, "notes_on_the_results": {"doubts": ["In r²SCAN this ideal crystal would gain by forming vacancies at any chemical potentials, so a real one probably differs from it, and nothing is given for an equilibrium."]}, "run_times": ["r²SCAN relaxation of the perfect supercell, in our DFT code (192 atoms): 106 s on 16 vCPUs (AMD EPYC).", "r²SCAN single points at the full cutoff, on the fine mesh with a search for lower electronic states, and on the coarse mesh, in our DFT code (192 atoms): 793 s on 16 vCPUs (AMD EPYC).", "single points in PBEsol, RPBE, optB86b-vdW, in our DFT code (192 atoms): 202 s on 8 vCPUs (AMD EPYC).", "relaxations of a reference crystal or molecule in each functional, in our DFT code, 8 runs (1 to 36 atoms): 5 to 49 s each on 8 vCPUs (AMD EPYC, AMD EPYC 9755, Intel Xeon 6975P-C).", "a search for single sites' forms with the learned potential PET-OMat-S 1.0, which only proposes structures, 2 runs (192 atoms): 60 to 89 s each on 4 vCPUs (Intel Xeon).", "r²SCAN relaxations of one site, in our DFT code, 2 runs (192 atoms): 149 to 169 s each on 8 vCPUs (AMD EPYC 9755).", "r²SCAN single points at the full cutoff, on the fine mesh with a search for lower electronic states, and on the coarse mesh, in our DFT code, 9 runs (192 to 193 atoms): 31 to 37 s each on one H100.", "single points in PBEsol, RPBE, optB86b-vdW, in our DFT code, 3 runs (192 to 193 atoms): 13 to 41 s each on one H100.", "a search for forms and paths with the learned potential PET-OMat-S 1.0, which only proposes structures (193 atoms): 9,624 s on 8 vCPUs (AMD EPYC).", "a stretch of the search for the lowest path, which is many r²SCAN relaxations and elastic bands, in our DFT code (193 atoms): 1,695 s on one H100."]}